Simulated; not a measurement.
{"film": "amorphous In–Ga–Zn oxide (In:Ga:Zn = 10:1:1)", "defect": "one F in place of an O", "series": "F atoms in place of O in amorphous In–Ga–Zn oxide (In:Ga:Zn = 10:1:1), from site to site", "method": "Plane-wave PAW DFT in our DFT code, at the one k-point (¼, ¼, ¼) and at the film's own fixed lattice. r²SCAN found the structures, with the middle of a smooth cutoff at 330 eV in the searches and then at 540 eV. HSE06, DD-PBE0 and HISS are single points at those structures, at 510 eV. DD-PBE0 has 1/ε∞ = 0.25 of exact exchange, by the film's calculated ε∞, and HISS is a double range-separated hybrid. An even number of electrons was relaxed without spin, and then tested for a lower magnetic state in r²SCAN, but not in the hybrids. \"HSE06, relaxed\" is no single point, but has each structure converged again in HSE06. At each charge DFT relaxed starting structures about the site. Where a first round of those gave a form of the wanted sort, with an even number of electrons, a learned potential proposed more. The lowest form of that sort was taken, which needn't be the lowest in the cell. Where hops were searched, it then settled, step by step, into any lower minimum that it reaches with its charge kept, either over less than 0.2 eV or, if that minimum is no hop away, by a way no higher than its lowest hop. The film wasn't annealed about it. At +1 it's the ion F⁻ at the chosen O's site, or within 2.5 Å of it. At −1, r²SCAN searched for a form that traps two further electrons on metals, of which one lies within 4.2 Å of that site or of the ion. Where there is none, or the level (+1/−1) lies over the conduction edge, it's a shallow donor as far as this search shows, and any such trap is at most metastable. Its starts had the ion at or beside its site, so that form and level are for an ion that has had no time to diffuse away. Parting into a neutral vacancy and a distant ion is often lower, and is estimated apart, where both were calculated. That adds the vacancy's formation energy to that of the added ion that is its cell's lowest in r²SCAN, with no interaction or barrier. Charge 0 wasn't searched, since all three traps of one electron that we tested gave it to the band in a larger cell. A hop moves the defect by over 1.5 Å, or changes which anions are bonded to each other. It keeps its charge all the way, and in r²SCAN has a barrier back of at least 0.15 eV. Ways on which the charge leaves for a band weren't aimed at, and don't count. A move of under 2.5 Å counts only if the ion both loses a metal and gains one. Changing places with an O was hardly searched. A hop may only cross the void that it's in, and leaving that can take several times as much, so the lowest doesn't show how mobile it is. Its hops were aimed at places between the film's atoms. Most leave its own site vacant, though an O may move in. Those by way of a second vacancy, which may be far lower, weren't searched. A hop's barrier is r²SCAN's highest saddle over the start, with no zero-point energy or correction for images. Where it has several, those within 0.1 eV of that one were tested too, and some lower ones, as where its prefactor is large. Its rate adds the waiting time over any of them that lengthens the wait by a quarter or more in some method. An untested one may still be the slowest. A rate is along that one way, and counts no time in any minimum but the start. A hop's end may fall further. A single hop may be undone, so these aren't the activation energies of diffusion. Climbing-image nudged elastic bands (NEBs) ran towards the likeliest neighbouring minima. A saddle was sought at each hump, and any that converged was relaxed down both sides, until saddles, or NEBs with no hump, joined the two ends, or a few rounds had run. The lowest hops found are given, with each sort of end in turn. Rates are from harmonic transition-state theory with quantum modes and no thermal expansion, times Skodje and Truhlar's tunnelling factor for a parabolic barrier. A prefactor is one saddle's rate divided by exp(−barrier/kT), so it includes the zero-point energy, which the barrier leaves out. Every method's rate has r²SCAN's prefactor, in which any other mode within 15 cm⁻¹ of zero counts as 15. The modes are the whole cell's, at the lower cutoff. Structures and charges are r²SCAN's. A way that was still unjoined after a few rounds of NEBs was dropped, unless those put it under every joined hop, in which case more were run. In, Ga and Zn count as bonded to O, F or N within 2.65, 2.35 and 2.5 Å, and to Cl within 0.35 more. Two anions are bonded within 2.1 Å, or 2.3 with Cl. A metal's count of O leaves out an added O₂. Its bond to O is broken or made if it passes that length by 0.15 Å on both sides.", "film's_making": "The film is modelled by 7 cubic, periodic and stoichiometric cells of 177 atoms, with no surface and no hydrogen of their own. A learned potential cooled each from a melt, at 30 K/ps from 1,900 to 700 K, at no pressure. Most compositions were cooled more slowly, but those like this one then tend to crystallise. 1 more of this film's cells was dropped for beginning to crystallise. r²SCAN relaxed the cells to zero pressure, though a cube keeps a shear stress of about 1 GPa, and aged them: it put a vacancy (neutral, and +2) or a proton at each O, or a hydride beside each metal atom, relaxed, undid that and relaxed again, and kept any form that was over 0.04 eV lower with no O–O or metal–metal bond. A wider search can still find lower ones. A sputtered or ALD film isn't made so, and its structure may differ.", "known_errors": "At 14 sites of seven such defects in two compositions, r²SCAN's search was repeated with about twice the starts and paths. Two, of F and Cl in an O's place, found lower starts and hadn't ended. Of the others' 14 lowest barriers, eight stayed within 0.05 eV, and six fell, by 3 to 23%, so a lower hop is often missed. Converged again in cells four times as large, in r²SCAN at the lower cutoff, 13 barriers moved by 0.06 eV (root mean square; 4% of their mean), and one of them by about 20%. Another, which moves 26 atoms, didn't converge there. At the same structures, 94 r²SCAN barriers, none of them O₂'s, differed in VASP by 0.05 eV (root mean square; 4% of their mean), and the oxide ion's by 9%. Against the RPA at the same structures, 131 barriers of F, Cl, N₂ and the oxide ion differed by 8% in r²SCAN, 4% in HSE06, 5% in DD-PBE0 and 14% in HISS (root mean squares, over their mean of 1.3 eV). These defects' prefactors weren't tested, and nor was the harmonic approximation.", "lab_check": "We know of no measured barrier or rate that is surely this defect's, so these values are unchecked.", "cell": {"atoms": "In60 Ga6 Zn6 O105", "side_Å": 13.24, "film's_density_g/cm³": 6.57}, "site": "cell 3, site 87 (In4), an O that was chosen at random, apart from its cell's others", "charges": [{"charge": "+1", "start": {"it_is": "a fluoride ion", "its_anions": [{"atom": "F", "its_metals_(and_how_many_O_each_has)": "In at 2.19 Å (4 O), In at 2.30 Å (5 O), In at 2.58 Å (5 O)", "Bader_charge_e": -0.81}]}, "search": "18 relaxations at neighbouring places, 18 NEBs and 15 saddles, some of which may be the same", "hops": [{"hop": "F moves to another place", "its_move_Å": 3.22, "its_metals": {"kept": "In", "lost": "In2", "gained": "In"}, "from_its_site_at_the_start_and_the_end_Å": [0.3, 3.2], "an_O_ends_within_1_Å_of_where_it_was": false, "saddles_on_the_way": 1, "film's_change": {"furthest_move": "F by 3.22 Å", "move_over_0.5_Å": "1 F and 4 O", "bonds_broken": "2 In–O and 1 Zn–O", "bonds_made": "3 In–O and 1 Zn–O"}, "saddle": {"its_unstable_mode_moves_most": "F", "its_anions": [{"atom": "F", "its_metals_(and_how_many_O_each_has)": "In at 1.99 Å (4 O), In at 2.23 Å (5 O)", "Bader_charge_e": -0.78}], "atoms_within_3.5_Å_of_the_moving_F_xyz": "F 0.00 0.00 0.00; In -0.97 -0.36 -1.71; In 1.83 -0.63 1.09; O 0.85 0.93 2.07; O 0.03 -1.83 1.91; O -0.56 -2.47 -1.06; O 0.70 2.60 -0.65; In -1.02 0.02 2.59; Zn -0.24 2.62 1.02; O -1.91 1.65 1.63; O -1.93 1.54 -1.95; O 2.47 -2.06 -0.32; O 0.38 -1.04 -3.06; Ga -0.52 -3.15 0.66; O 3.26 0.71 0.23", "imaginary_wavenumber_cm⁻¹": 57}, "end": {"it_is": "a fluoride ion", "its_anions": [{"atom": "F", "its_metals_(and_how_many_O_each_has)": "In at 2.05 Å (4 O), In at 2.22 Å (5 O)", "Bader_charge_e": -0.79}]}, "end_over_the_start_eV": {"r²SCAN": 1.23, "HSE06": 1.1, "DD-PBE0": 1.1, "HISS": 0.98}, "barrier's_range_across_methods": {"eV": 0.41, "percent_of_their_mean": 34}, "zero-point_change_eV": 0.08, "rates": {"100 °C": {"prefactor_THz": 0.13, "log10_of_the_rate_per_second": {"r²SCAN": -8.0, "HSE06": -5.1, "DD-PBE0": -5.1, "HISS": -2.5, "HSE06, relaxed": -5.2}, "range_in_decades": 5.6}, "250 °C": {"prefactor_THz": 0.19, "log10_of_the_rate_per_second": {"r²SCAN": -2.4, "HSE06": -0.3, "DD-PBE0": -0.3, "HISS": 1.6, "HSE06, relaxed": -0.4}, "range_in_decades": 4.0}, "400 °C": {"prefactor_THz": 0.23, "log10_of_the_rate_per_second": {"r²SCAN": 0.8, "HSE06": 2.4, "DD-PBE0": 2.4, "HISS": 3.8, "HSE06, relaxed": 2.3}, "range_in_decades": 3.1}}, "notes": ["At the end, relaxing in HSE06 led to another structure, with a move of 1.8 Å, so that has no value.", "In HISS there is little or no barrier back, so the end wouldn't last."]}], "barriers_of_the_other_hops_that_were_found,_in_r²SCAN_at_the_lower_cutoff_eV": [1.51, 3.07], "notes": ["r²SCAN's search also met a minimum 0.22 eV under the start, with the defect 3.1 Å away and 2 of the atoms moved by over 0.5 Å."]}], "note_on_the_runs": "A run of rough relaxations has up to four, with the time of all and the steps of the longest.", "run_times": ["rough r²SCAN relaxations of a search, in our DFT code, 5 runs (177 atoms): 424 to 1,417 s each on 4 vCPUs (AMD EPYC).", "rough r²SCAN bands, with their saddles and descents, in our DFT code, 18 runs (177 atoms): 297 to 3,824 s each on 4 vCPUs (AMD EPYC, Intel Xeon).", "r²SCAN saddle search and single point, in our DFT code (177 atoms): 383 s on 8 vCPUs (Intel Xeon).", "single points in HSE06, DD-PBE0, HISS, with the search for lower states, in our DFT code, 2 runs (177 atoms): 41 to 43 s each on one H100.", "HSE06 saddle search and single point, in our DFT code (177 atoms): 35 s on one H100.", "r²SCAN relaxation and single point, in our DFT code (177 atoms): 660 s on 8 vCPUs (Intel Xeon).", "HSE06 relaxation and single point, in our DFT code (177 atoms): 34 s on one H100.", "the whole cell's rough r²SCAN force constants, by finite differences, in our DFT code, 2 runs (177 atoms): 226 to 266 s each on one H100."]}